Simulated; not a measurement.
{"title": "Electromigration barriers: the Al antisite with a vacancy in IrAl", "crystal": {"formula": "IrAl", "structure": "CsCl type", "space group": "Pm-3m (221)", "note": "A pair of far-apart vacancies, one of each element, forms for about nothing in this crystal. ", "r²SCAN conventional cell's edges in Å, and its angles": [2.994, 2.994, 2.994, 90.0, 90.0, 90.0]}, "method": "Plane-wave PAW DFT in our DFT code, in a periodic cell of 108 sites, at the perfect crystal's lattice at 0 K, with no spin–orbit coupling or zero-point energy. The learned potential PET-MAD proposed the starting structures, and gives none of the values. Structures and vibrations are r²SCAN's, without spin, with 0.25 eV of Gaussian smearing and k-points about 0.25 Å⁻¹ apart. Energies are single points on an interpolated mesh that is three times as fine, extrapolated from 0.15 eV of smearing to none, each with a search for lower electronic and magnetic states at 0.35 Å⁻¹. PBEsol and RPBE take those structures, scaled to their own volumes of the crystal. The smooth cutoff's middle is 570 eV in r²SCAN and 360 eV in the others. Each energy is corrected to zero pressure, by r²SCAN's stress and bulk modulus. The vibrations of form 2 and the saddle of hop 3 were run separately, in 16 minutes on an H100, and aren't among its listed runs.", "lab_check": "This method missed its lab check. The main method differed from the measured values of 12 energies of vacancies' formation and migration by 12% on average; 5 elements' activation energies of self-diffusion by 3% on average; 5 elements' diffusion coefficients at high temperatures by a factor of 6.9 on average (all too low); 7 tracers' activation energies in compounds by 27% on average (5 too high); and 4 tracers' diffusion coefficients in compounds by a factor of 110 on average (all too low). Those are in Al, Co, Cu, Mo, MoSi2, Ni2Si, Ni3Al, NiAl, TiAl and W, and we found no firm value for Ru, Rh or Ir. Only the compounds' tracers were outside our limits. Compounds were taken as exactly stoichiometric, though a slight excess of one element can move their energies by more than these misses.", "our_tests": "In r²SCAN, in five or six crystals of high symmetry, cells of over twice the size moved 24 single defects' formation energies by 2% on average (0.13 eV at most), and 10 vacancies' barriers by 2% (0.08 eV). One of those cells' 9 searches for an interstitial missed its lowest form, by 0.2 eV. Denser k-points moved such energies by under 1% on average, and prefactors by up to threefold. A second search, on another potential, repeated 20 of 20 defects' barriers, and VASP's single points differed on 13 by under 1% on average (0.04 eV at most). A search can still miss a lower form or route. ", "about": "As this defect travels it carries 1 Al atom with it and 2 Ir atoms the other way. A migration barrier is the highest saddle of the lowest route found on which the defect advances without end, over the lowest form that has the same atoms, which needn't lie on that route. How much it carries depends on its number too, so the activation energy adds its formation energy, with atoms taken from or given to the bulk. That is an effective energy at 300 °C, with the chemical potentials that the bulk's single defects set at the exact composition. Rates are from classical harmonic transition-state theory, with the forms in equilibrium with each other, and are poor for barriers under about 0.15 eV. All methods use r²SCAN's vibrations of all the free atoms, in which any mode under 1.0 THz counts as that, but for a saddle's unstable one. Diffusion is that of a walk on the listed hops. A hop with no prefactor of its own takes that of r²SCAN's limiting one, and a form with no vibrations of its own takes the entropy of r²SCAN's lowest. The walk's count of parallel paths can be threefold off. The temperatures stand for a working chip, an accelerated test and the hottest step in making its wiring, at zero pressure. The current's force isn't calculated here. Lengths are in Å, volumes in Å³, charges in e and moments in μB. Bader charges are rough, and are left out where the program found their basins unstable.", "search": {"about": "The potential tried hops of near atoms of either element into an empty site, and of two in a chain where one alone fell back. The defect had to stay within about 5 Å across, with at most three further misplaced atoms or empty sites. It sought no saddle over 7 eV. r²SCAN screened the likely hops by single points, and refined the lowest routes by climbing-image elastic bands.", "on the potential": {"forms": 51, "elastic bands": 88}, "in r²SCAN": {"single points": 20, "relaxations": 7, "elastic bands": 4}}, "effective formation energy of its lowest form, eV": {"PBEsol": 2.98}, "binding energy of form 1 against its parts far apart (Ir vacancy and Al on Ir's site), in eV, positive if bound": {"r²SCAN": 0.16, "PBEsol": 0.15, "RPBE": 0.13}, "supercell": [[8.9808, 8.9808, 0.0], [8.9808, 0.0, 8.9808], [8.9808, -8.9808, 0.0]], "perfect crystal, in r²SCAN": {"Al": {"mean Bader charge": 2.33, "mean Bader volume": 4.0}, "Ir": {"mean Bader charge": -2.33, "mean Bader volume": 22.9}}, "forms, with energies over each method's lowest": [{"form": 1, "energy, eV": {"r²SCAN": 0.0, "PBEsol": 0.0, "RPBE": 0.0}, "in r²SCAN": {"parts": [{"part": "Ir vacancy", "neighbours": {"Al": "2 at 2.42, 2 at 2.45, 4 at 2.47", "Ir": "6 at 3.02"}, "neighbours in the perfect cell": {"Al": "8 at 2.59", "Ir": "6 at 2.99"}, "neighbours' mean Bader charges": {"Al": 2.27, "Ir": -3.11}}, {"part": "Al on Ir's site", "neighbours": {"Al": "6 at 2.64, 2 at 2.68", "Ir": "2 at 2.89, 2 at 2.93, 2 at 3.01"}, "Bader charge": 1.66, "Bader volume": 7.1}], "the parts' distances from each other, from an antisite's lattice site": [4.23], "structure": {"elements, in order": "Al55Ir52", "positions": [[10.5038, -7.4544, 1.5222], [4.423, -1.5632, 1.4209], [4.4893, 1.4865, 1.4909], [13.4689, -7.4849, 4.4911], [13.4697, -4.4888, 1.4959], [7.4834, -4.4863, 1.4895], [7.4812, -1.4968, 1.4931], [7.4904, -1.4933, 4.4932], [7.4858, 1.495, 1.4941], [7.4911, 1.4897, 4.4963], [16.4461, -7.4654, 7.4746], [7.4944, 4.4916, 1.4909], [16.4657, -4.488, 4.4911], [16.4351, -1.5228, 1.5221], [10.4751, -4.4858, 1.4896], [10.4778, -4.489, 4.4951], [10.4776, -1.4968, 1.493], [10.4739, -1.4931, 4.5003], [10.6025, -1.6216, 7.5424], [10.4776, 1.4997, 1.4931], [10.4742, 1.4904, 4.4932], [10.5038, 1.5264, 7.4584], [10.544, 4.5579, 1.421], [10.4778, 4.4918, 4.4856], [19.4559, -4.4858, 7.491], [10.6026, 7.3591, 1.4384], [19.4547, -1.4931, 4.4804], [13.472, -4.4912, 4.4973], [13.3897, -4.4089, 7.563], [13.4666, -1.4942, 1.4897], [13.4698, -1.497, 4.4951], [13.4038, -1.5632, 7.5599], [13.467, 1.4976, 1.4896], [13.4689, 1.4959, 4.4897], [13.47, 1.4864, 7.4898], [13.3897, 4.5719, 1.4179], [13.4721, 4.4896, 4.4834], [13.4697, 4.492, 7.4848], [13.4699, 7.4838, 4.4856], [22.4474, -1.4942, 7.491], [16.4641, -4.4863, 7.4912], [16.4713, -1.4934, 4.4875], [16.4619, -1.4968, 7.4876], [16.4463, 1.5153, 1.506], [16.4719, 1.4897, 4.4844], [16.4667, 1.495, 7.4866], [16.4658, 4.4928, 4.4896], [16.4753, 4.4916, 7.4898], [16.4351, 7.4581, 7.4585], [19.4584, -1.4968, 7.4876], [19.455, 1.4904, 4.4875], [19.4584, 1.4998, 7.4876], [19.5248, 4.5579, 7.5599], [22.4478, 1.4976, 7.4912], [0.0547, -0.0544, -0.0001], [2.9434, 0.033, 0.0001], [3.0, -0.0018, 2.995], [3.0006, 3.0152, -0.0001], [5.9775, -5.9776, 0.0], [6.0091, -2.9925, 0.0001], [5.9877, -2.9926, 2.9906], [5.9834, -0.0032, -0.0001], [5.982, -0.0072, 2.9865], [5.98, 0.0002, 5.9845], [5.9888, 2.9921, -0.0001], [5.9886, 2.9922, 2.9931], [5.9657, 5.9804, 0.0], [8.9785, -6.0211, -0.0001], [8.9807, -5.9802, 2.9962], [8.9992, -2.9877, -0.0001], [8.9814, -2.9912, 2.9936], [8.9827, -2.9998, 5.9858], [8.9767, 0.0042, -0.0002], [8.9822, -0.0014, 2.9937], [8.9917, -0.0109, 6.0562], [8.9842, 2.9976, 0.0], [8.988, 2.9989, 2.9866], [8.9806, 3.0006, 5.9845], [8.9479, 6.0376, 0.0], [8.9826, 5.9809, 2.995], [11.9811, -5.9807, 2.9998], [11.9734, -5.9875, 5.9903], [11.976, -2.9951, -0.0001], [11.9735, -2.9926, 2.9768], [11.9815, -3.0007, 5.9564], [11.9684, -0.0183, -0.0001], [11.972, -0.0005, 2.9937], [11.9807, -0.0019, 5.9857], [11.9732, 2.9717, 0.0002], [11.9734, 2.9932, 2.9906], [11.9811, 3.0001, 5.9809], [11.9816, 5.9801, 3.0244], [11.9735, 5.9882, 6.0039], [14.9561, -5.9753, 5.9932], [14.9616, -3.0002, 2.9998], [14.9684, -2.9926, 5.9903], [15.0015, 0.0025, 0.0], [14.961, 0.0002, 2.9963], [14.9627, -0.0072, 5.9942], [14.9563, 3.0054, 2.9877], [14.9695, 2.9922, 5.9877], [14.9616, 5.9805, 5.9809], [17.9621, -2.9912, 5.987], [17.9727, -0.0111, 2.9242], [17.963, -0.0014, 5.9867], [17.9688, 2.9989, 5.9941], [20.9527, -0.0005, 5.987]]}}}, {"form": 2, "energy, eV": {"r²SCAN": 0.05, "PBEsol": 0.04, "RPBE": 0.03}, "in r²SCAN": {"parts": ["Ir vacancy", "Al on Ir's site"], "the parts' distances from each other, from an antisite's lattice site": [5.19], "its vibrations' entropy over form 1's, with thermal expansion, in k": 0.0, "its share of these defects at 300 °C": 0.21}}, {"form": 3, "energy, eV": {"r²SCAN": 0.78, "PBEsol": 0.71, "RPBE": 0.68}, "in r²SCAN": {"parts": ["Ir vacancy", "Al on Ir's site"], "the parts' distances from each other, from an antisite's lattice site": [2.99]}}, {"form": 4, "energy, eV": {"r²SCAN": 2.22, "PBEsol": 2.13, "RPBE": 1.97}, "in r²SCAN": {"parts": ["Al vacancy", "Al on Ir's site", "Al on Ir's site"], "the parts' distances from each other, from an antisite's lattice site": [2.59, 2.59, 2.99]}}, {"form": 5, "energy, eV": {"r²SCAN": 3.04, "PBEsol": 2.86, "RPBE": 2.64}, "in r²SCAN": {"parts": ["Ir vacancy", "Al on Ir's site", "Al on Ir's site", "Ir on Al's site"], "the parts' distances from each other, from an antisite's lattice site": [2.99, 4.23, 2.59, 2.99, 2.59, 2.59], "other atoms far off any site, with that distance": [["Ir", 0.61]]}}, {"form": 6, "energy, eV": {"r²SCAN": 3.2, "PBEsol": 3.02, "RPBE": 2.84}, "in r²SCAN": {"parts": ["Ir vacancy", "Al on Ir's site", "Al on Ir's site", "Ir on Al's site"], "the parts' distances from each other, from an antisite's lattice site": [2.99, 2.99, 2.59, 4.23, 2.59, 2.59], "other atoms far off any site, with that distance": [["Ir", 0.72]]}}], "hops, with energies likewise": [{"hop": 1, "from form": 3, "to form": 4, "moves": ["Al goes 2.01 Å along about ⟨-111⟩, from Al's site to Ir's site"], "saddle, eV": {"r²SCAN": 2.22, "PBEsol": 2.13, "RPBE": 1.97}}, {"hop": 2, "from form": 5, "to form": 3, "moves": ["Al goes 2.48 Å along about ⟨111⟩, from Ir's site to Al's site", "Ir goes 2.32 Å, from Al's site to Ir's site"], "saddle, eV": {"r²SCAN": 3.73, "PBEsol": 3.48, "RPBE": 3.2}}, {"hop": 3, "from form": 6, "to form": 1, "moves": ["Al goes 2.44 Å along about ⟨111⟩, from Ir's site to Al's site", "Ir goes 1.89 Å along about ⟨-111⟩, from Al's site to Ir's site"], "saddle, eV": {"r²SCAN": 4.02, "PBEsol": 3.82, "RPBE": 3.51}, "r²SCAN Vineyard prefactor from form 1, THz": 39.0, "note": "To within 0.15 Å, its saddle is also that of this hop in another orientation, and they share its rate in the diffusion."}, {"hop": 4, "from form": 5, "to form": 6, "moves": ["Al goes 2.63 Å along about ⟨-111⟩, from Al's site to Ir's site", "Al goes 2.4 Å along about ⟨1-11⟩, from Ir's site to Al's site"], "saddle, eV": {"r²SCAN": 3.94, "PBEsol": 3.77, "RPBE": 3.46}, "r²SCAN Vineyard prefactor from form 1, THz": 2.1}], "directions": {"in any direction": {"the hops in one period of r²SCAN's route, each in some orientation and sense": [4, 4, 2, 2, 4, 4, 2, 1, 1, 2], "limiting hop": {"r²SCAN": 4, "PBEsol": 4, "RPBE": 4}, "migration barrier, eV": {"r²SCAN": 3.94, "PBEsol": 3.77, "RPBE": 3.46, "spread": "0.48 eV, or 13% of their mean size"}, "form 1 isn't on this route, whose barrier from its own lowest form is, in eV": {"r²SCAN": 3.16, "PBEsol": 3.06, "RPBE": 2.78}, "activation energy, with its formation, eV": {"PBEsol": 6.75}, "r²SCAN migration volume": 5.1, "rates": {"r²SCAN unstable mode, i THz": 2.5, "r²SCAN Vineyard prefactor from form 1, in the fixed cell, THz": 2.1, "prefactor with thermal expansion, as used, THz": 24.0, "log10 of the passages over one such saddle each way, per second, over the number of defects in the lowest form": {"100 °C": {"r²SCAN": -39.9, "PBEsol": -37.5, "RPBE": -33.3, "spread": 6.6}, "300 °C": {"r²SCAN": -21.3, "PBEsol": -19.8, "RPBE": -17.0, "spread": 4.3}, "400 °C": {"r²SCAN": -16.1, "PBEsol": -14.8, "RPBE": -12.5, "spread": 3.6}}}, "log10 of the defect's own diffusion coefficient at 300 °C, in cm²/s": {"r²SCAN": -37.0, "PBEsol": -35.5, "RPBE": -32.8}, "limiting saddle, in r²SCAN": {"moving atoms": [{"element": "Al", "off the straight line": 0.03, "neighbours": {"Ir": "1 at 2.46, 2 at 2.50", "Al": "1 at 2.49, 1 at 2.57, 1 at 2.59, 1 at 2.69, 1 at 2.92, 1 at 2.94"}, "Bader charge": 2.08, "Bader volume": 5.7}, {"element": "Al", "off the straight line": 0.07, "neighbours": {"Ir": "1 at 2.35, 2 at 2.64, 1 at 2.82", "Al": "1 at 2.42, 2 at 2.66, 1 at 2.69, 1 at 2.75, 1 at 2.77, 1 at 2.82"}, "Bader charge": 2.02, "Bader volume": 5.4}], "structure": {"elements, in order": "Al55Ir52", "positions": [[12.2711, -9.2982, -0.1093], [3.5684, -0.5737, 2.5532], [4.5071, 1.5799, 1.4635], [13.4281, -7.5159, 4.4439], [13.4792, -4.4688, 1.4963], [7.4925, -4.4927, 1.498], [7.4199, -1.4852, 1.4866], [7.4956, -1.4915, 4.4806], [7.4712, 1.4585, 1.486], [7.4904, 1.471, 4.4802], [16.4485, -7.4479, 7.469], [7.5026, 4.4737, 1.4958], [16.495, -4.5331, 4.4864], [16.4202, -1.5417, 1.5334], [10.4595, -4.5116, 1.4911], [10.4748, -4.5147, 4.4691], [10.4808, -1.4917, 1.4964], [10.4794, -1.4849, 4.4951], [10.4419, -1.5905, 7.4113], [10.4837, 1.4838, 1.4984], [10.4908, 1.4737, 4.5091], [10.565, 1.5128, 7.5606], [10.5095, 4.4981, 1.4845], [10.4925, 4.4894, 4.4827], [19.4487, -4.4926, 7.5047], [10.4206, 7.4058, 1.5292], [19.4711, -1.4635, 4.4587], [13.4578, -4.5254, 4.4655], [13.4706, -4.5158, 7.4824], [13.4701, -1.4895, 1.4945], [13.4673, -1.5056, 4.4854], [13.6206, -1.6502, 7.3656], [13.4644, 1.4875, 1.4989], [13.4569, 1.4868, 4.4995], [13.5131, 1.5609, 7.4582], [13.457, 4.5546, 1.4873], [13.4731, 4.4968, 4.4874], [13.4744, 4.4983, 7.4884], [13.5423, 7.4171, 4.6049], [22.4593, -1.4857, 7.5004], [16.4876, -4.5103, 7.5205], [16.4785, -1.5002, 4.4917], [16.4811, -1.5004, 7.4886], [16.4074, 1.5587, 1.5711], [16.4823, 1.495, 4.4855], [16.4689, 1.469, 7.4957], [16.4794, 4.4765, 4.4419], [16.5038, 4.4612, 7.477], [16.4728, 7.4742, 7.4828], [19.4639, -1.4878, 7.4832], [19.5469, 1.3716, 4.2802], [19.468, 1.4813, 7.4717], [19.4791, 4.4801, 7.4965], [22.4484, 1.4824, 7.4834], [-0.0166, 0.0976, 0.1375], [3.0125, -2.9381, -0.0531], [1.9822, 0.9183, 1.4006], [3.0142, 3.0837, -0.006], [5.9716, -5.9937, 0.0078], [6.0121, -3.0221, -0.0114], [5.9972, -3.0013, 2.9992], [5.9189, -0.0103, -0.042], [5.9557, -0.0068, 3.0058], [6.0071, -0.0023, 6.0015], [6.0177, 3.0086, -0.0069], [6.0032, 2.9865, 2.9879], [5.9988, 5.9836, -0.0002], [8.9799, -6.0554, 0.0196], [8.9913, -5.9911, 2.9888], [8.9938, -2.9832, 0.0091], [8.9884, -2.9812, 2.9801], [8.9776, -3.0229, 5.9598], [8.9821, -0.0056, 0.005], [8.9872, -0.0038, 2.9936], [9.0007, 0.0051, 6.0623], [8.9968, 2.9792, 0.0023], [8.9925, 2.9738, 2.9912], [9.0017, 2.9778, 5.9923], [8.9707, 6.0108, -0.0007], [8.9763, 5.9464, 3.0064], [11.9683, -5.9302, 2.9728], [11.971, -6.01, 5.9746], [11.9822, -2.9605, -0.0009], [11.9744, -2.9691, 2.9905], [11.987, -3.0266, 5.9537], [11.9808, 0.0024, 0.0095], [11.9677, 0.0013, 3.0113], [12.004, -0.0257, 6.0793], [11.9797, 2.9804, 0.0039], [11.9733, 2.9888, 2.9941], [11.982, 2.9981, 5.9811], [11.9831, 6.0112, 3.0159], [11.9752, 5.9803, 6.0021], [14.9684, -6.0036, 5.9744], [14.9661, -3.0163, 2.9975], [15.0133, -3.05, 5.9367], [15.0245, 0.0016, 0.0065], [14.9193, -0.0097, 3.0064], [14.9808, -0.0081, 5.9698], [14.9372, 3.0002, 3.0002], [14.9889, 2.9955, 5.973], [14.9958, 5.961, 6.0122], [17.9762, -3.0069, 5.9899], [17.8262, -0.0244, 2.9775], [17.9798, -0.0031, 5.9924], [17.9838, 2.9674, 5.9754], [20.9639, -0.008, 5.9678]]}}}}, "for reference, copper's vacancy, calculated alike": {"migration barrier, eV": {"r²SCAN": 0.81, "PBEsol": 0.82, "RPBE": 0.69}, "activation energy, with its formation, eV": {"r²SCAN": 1.96, "PBEsol": 2.07, "RPBE": 1.68}}, "doubts": ["Some of these results are doubtful; see the notes after them."], "notes_on_the_results": {"doubts": ["In r²SCAN and RPBE one defect would take over 5% of the sites (stoichiometric) at some temperature up to 400 °C, so the dilute model gives no values there."]}, "run_times": ["r²SCAN relaxation of the crystal, and its stresses in each functional, in our DFT code (2 atoms): 17 s on 16 vCPUs (AMD EPYC).", "r²SCAN relaxation in our DFT code, 8 runs (107 to 108 atoms): 9 to 199 s each on 16 vCPUs (AMD EPYC).", "r²SCAN single point, with a search for lower electronic states, in our DFT code, 9 runs (107 to 108 atoms): 20 to 29 s each on one H200.", "PBEsol single point, with a search for lower electronic states, in our DFT code, 11 runs (107 to 108 atoms): 12 to 17 s each on one H200.", "RPBE single point, with a search for lower electronic states, in our DFT code, 9 runs (107 to 108 atoms): 12 to 18 s each on one H200.", "r²SCAN vibrations in our DFT code, 2 runs (107 to 108 atoms): 11 to 873 s each on one H200.", "r²SCAN vibrations in our DFT code, 2 runs (107 to 108 atoms): 11 to 264 s each on one H100.", "search for forms and paths on a learned potential (107 atoms): 649 s on 16 vCPUs (Intel Xeon).", "r²SCAN single points on proposed structures in our DFT code, 4 runs (107 atoms): 63 to 242 s each on 16 vCPUs (AMD EPYC).", "r²SCAN climbing-image elastic band in our DFT code, 4 runs (107 atoms): 27 to 35 s each on one H200.", "RPBE single point, with a search for lower electronic states, in our DFT code, 2 runs (107 atoms): 16 s each on one H100.", "r²SCAN single point, with a search for lower electronic states, in our DFT code, 2 runs (107 atoms): 21 to 23 s each on one H100."]}